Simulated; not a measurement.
{"material": "Pmn2₁ AgCd₂GaS₄(100) on Fm-3m GeTe(100)", "family": "junctions of semiconductors and insulators", "design": {"substrate": "GeTe Fm-3m", "film": "AgCd2GaS4", "fit": 1}, "method": "One abrupt interface between two stoichiometric slabs in vacuum, at 0 K, with the film strained to the substrate. Indices are on the axes of each space group's standard setting. Each crystal was relaxed beforehand in r²SCAN+rVV10 in VASP. The learned potential PET-MAD ranked its faces and endings, and with D3 chose the arrangement, and but for magnetic metals and some other magnets set the film's thinning and inner displacements and each slab's far face, which DFT holds as they are. r²SCAN+rVV10 in our DFT code (PAW, 480 eV, dipole correction) relaxed up to 6 Å on each side of the interface, and the same atoms of each slab alone, for up to three pairs of endings. The values are those of the pair with the highest work of separation less the cost of its two cuts, which is the potential's less what the bare slabs gain in DFT. Band edges are those of the unstrained bulk crystals in HSE06, plus any spin–orbit shift from r²SCAN in VASP, lined up by the atoms' potentials in each slab's middle, and followed to the interface along any field there.", "check_against_measurements": {"summary": "The valence offsets were compared with published measurements on 103 pairs, whatever face was measured, and the conduction offsets on 40, many of them derived from measured gaps. They were 0.91 and 0.93 eV off (root mean square). Half of the valence offsets were within 0.38 eV, but 19 missed by over 1 eV, and the worst by 3.9 eV. Sorted afterwards, those with a face that is said to be made neutral by a partly filled plane, or with a warning of a field, did no better than predicting no change, and those with a gap of over 6 eV were about 1.2 eV off. The work and the dipole are unchecked. About a fifth of the library was added after this comparison: most of its magnets, ordered alloys and semimetals, every crystal of over 24 atoms, and those with Pr, Nd or a noble gas.", "properties": {"valence offset": {"bar": "missed, with a mean error in a change of 0.92 eV, against a bar of 0.35 and 1.76 for predicting no change", "least_change_taken_as_resolved": "0.95 eV"}, "conduction offset": {"bar": "missed, with a mean error in a change of 0.70 eV, against a bar of 0.35 and 1.42 for predicting no change", "least_change_taken_as_resolved": "0.95 eV"}}}, "known_limit": "Our DFT code often warns that a k-mesh, which is shifted off Γ, lacks the crystal's symmetry. For 107 bulk crystals with that warning, the HSE06 gaps were within 0.1 eV of VASP's. Its effect on the slabs is untested.", "warnings": ["Spin–orbit coupling may close or invert GeTe's gap, which these edges don't allow for, so they may be out by a few tenths of an eV.", "Nothing tests how far the two crystals would react in time, or whether this interface could be grown. Other faces, endings or oxygen contents can give very different values."], "caution": "Some of these results are doubtful; see the notes after them.", "substrate": {"formula": "GeTe", "space_group": "Fm-3m", "lattice_lengths_A": [5.945, 5.945, 5.945], "face": "(100)", "cells_in_the_ending": 1, "outer_planes_before_relaxing": "GeTe, GeTe at 3.0 Å", "on_the_relaxed_bare_face": "each element's outermost atom lies at a depth of 0.0 Å for Te and 0.2 Å for Ge", "hse06_gap_eV": 0.28, "r2scan_rvv10_gap_without_spin_orbit_coupling_eV": 0.12, "spin_orbit_coupling_included": true, "bare_ionisation_energy_eV": 4.33, "bare_electron_affinity_eV": 4.05}, "film": {"formula": "AgCd2GaS4", "space_group": "Pmn2_1", "lattice_lengths_A": [8.135, 6.902, 6.609], "face": "(100)", "cells_in_the_ending": 1, "outer_planes_before_relaxing": "Cd₂S₂, AgGaS₂ at 2.2 Å", "on_the_relaxed_bare_face": "each element's outermost atom lies at a depth of 0.0 Å for S, 0.8 Å for Cd, 2.4 Å for Ag and 2.5 Å for Ga", "note": "The lattice lengths are the unstrained crystal's, and the bare levels the strained film's.", "hse06_gap_eV": 2.23, "r2scan_rvv10_gap_without_spin_orbit_coupling_eV": 1.56, "spin_orbit_coupling_included": true, "bare_ionisation_energy_eV": 6.54, "bare_electron_affinity_eV": 4.32}, "fit": "2 cells of AgCd₂GaS₄(100) on 5 of GeTe(100), with [011] along [01-3], in 88.3 Å² and 176 atoms; the film is strained by +0.6% and −3.7% in the plane and +2.1% along its normal", "values": {"valence_offset_eV": -1.75, "conduction_offset_eV": 0.2, "work_of_separation_J_per_m2": 0.38, "shortest_distance_across_A": 2.38, "interface_dipole_eV": 0.46, "alignment": "straddling (type I), with the lower conduction edge in GeTe and the higher valence edge in GeTe"}, "standard_errors": {"work_of_separation_J_per_m2": 0.04, "valence_offset_eV": 0.07, "conduction_offset_eV": 0.07, "interface_dipole_eV": 0.05, "shortest_distance_across_A": 0.03}, "definitions": {"valence_offset_eV": "The film's valence edge less the substrate's.", "conduction_offset_eV": "The film's conduction edge less the substrate's.", "work_of_separation_J_per_m2": "The energy to part the interface into two relaxed slabs, with the film still strained.", "shortest_distance_across_A": "The shortest distance between an atom of the substrate and one of the film.", "interface_dipole_eV": "How far joining raises the film's levels against the substrate's, from where a common vacuum level puts them.", "standard_errors": "Rough allowances for tied endings, a field in a slab, charge in r²SCAN's bands or a semimetal's gap on the k-mesh. They aren't statistical, and leave out the method's own error."}, "search": ["the learned potential PET-MAD, with D3's dispersion, relaxed 32 placings of 2 pairs of endings, and has a work of separation of 0.37 J/m² for this one", "GeTe ends, before relaxing and in one cell of its face, in GeTe, GeTe at 3.0 Å", "AgCd₂GaS₄ ends, before relaxing and in one cell of its face, in Cd₂S₂, AgGaS₂ at 2.2 Å"], "other_endings": ["in the same DFT with AgCd₂GaS₄ ending in AgGaS₂, Cd₂S₂ at 2.0 Å, which ranks 0.08 J/m² behind: valence offset −1.88 eV, conduction offset +0.06 eV, dipole +0.37 eV and work of separation 0.30 J/m², with a bare ionisation energy of 6.58 eV for AgCd₂GaS₄ and S–Ge nearest across (its joined cell's furthest atom, of Ge, moved 1.18 Å; less sure, for charge in r²SCAN's own bands)", "another pair of endings ties with the first, in this ranking or in the potential's alone, so its values could have come first"], "bonding": "shortest distance across 2.38 Å (S–Ge, the film's atom first); contacts within 1.17 times their covalent radii and 0.7 Å of both atoms' shortest: S–Ge 2.3 per nm² at 2.38–2.49 Å, Cd–Ge 1.1 per nm² at 2.88 Å, Cd–Te 3.4 per nm² at 2.97–3.08 Å", "structure": {"cell_A": [[4.204, 8.407, 0.0], [-8.407, 4.204, 0.0], [0.0, 0.0, 60.48]], "symbols": "Ge Te Ge Te Ge Te Ge Te Ge Te Ge Te Ge Te Ge Te Ge Te Ge Te Ge Te Ge Te Ge Te Ge Te Ge Te Ge Te Ge Te Ge Te Ge Te Ge Te Ge Te Ge Te Ge Te Ge Te Ge Te Ge Te Ge Te Ge Te Ge Te Ge Te Ge Te Ge Te Ge Te Ge Te Ge Te Ge Te Ge Te Ge Te Ge Te Ge Te Ag Ga S S S Cd Cd S Ag Ga S S S Cd Cd S Ag Ga S S S Cd Cd S Ag Ga S S S Cd Cd S Ag Ga S S S Cd Cd S Ag Ga S S S Cd Cd S Ag Ga S S S Cd Cd S Ag Ga S S S Cd Cd S Ag Ga S S S Cd Cd S Ag Ga S S S Cd Cd S Ag Ga S S S Cd Cd S Ag Ga S S S Cd Cd S", "substrate_atoms": 80, "positions_from_the_learned_potential_A": [[-2.1, 6.47, 7.07], [-4.2, 4.08, 6.89], [-4.21, 4.3, 9.73], [-2.1, 6.2, 9.85], [-2.1, 6.31, 12.87], [-4.2, 4.2, 12.87], [-4.2, 4.2, 15.84], [-2.1, 6.31, 15.84], [-2.1, 6.31, 18.82], [-4.2, 4.2, 18.82], [-4.2, 4.2, 21.79], [-2.1, 6.31, 21.79], [-2.12, 6.47, 24.75], [-4.2, 4.14, 24.81], [-4.27, 4.54, 27.56], [-2.18, 6.37, 27.7], [-2.1, 10.68, 7.07], [-4.2, 8.29, 6.89], [-4.21, 8.5, 9.73], [-2.1, 10.41, 9.85], [-2.1, 10.51, 12.87], [-4.2, 8.41, 12.87], [-4.2, 8.41, 15.84], [-2.1, 10.51, 15.84], [-2.1, 10.51, 18.82], [-4.2, 8.41, 18.82], [-4.2, 8.41, 21.79], [-2.1, 10.51, 21.79], [-2.14, 10.58, 24.82], [-4.18, 8.35, 24.7], [-3.99, 9.06, 28.97], [-1.98, 10.46, 27.75], [-6.3, 6.47, 7.07], [-4.2, 12.49, 6.89], [-0.0, 0.09, 9.73], [-6.3, 6.2, 9.85], [-6.31, 6.31, 12.87], [0.0, 0.0, 12.87], [0.0, 0.0, 15.84], [-6.31, 6.31, 15.84], [-6.31, 6.31, 18.82], [0.0, 0.0, 18.82], [0.0, 0.0, 21.79], [-6.31, 6.31, 21.79], [-6.34, 6.5, 24.84], [-4.19, 12.52, 24.85], [0.09, 0.34, 27.72], [-6.32, 6.38, 27.61], [2.1, 6.47, 7.07], [0.0, 4.08, 6.89], [-0.0, 4.3, 9.73], [2.1, 6.2, 9.85], [2.1, 6.31, 12.87], [0.0, 4.2, 12.87], [0.0, 4.2, 15.84], [2.1, 6.31, 15.84], [2.1, 6.31, 18.82], [0.0, 4.2, 18.82], [0.0, 4.2, 21.79], [2.1, 6.31, 21.79], [2.12, 6.34, 24.86], [-0.01, 4.15, 24.71], [-0.27, 4.37, 27.95], [2.19, 6.12, 27.79], [-2.1, 2.27, 7.07], [0.0, 8.29, 6.89], [-0.0, 8.5, 9.73], [-2.1, 2.0, 9.85], [-2.1, 2.1, 12.87], [0.0, 8.41, 12.87], [0.0, 8.41, 15.84], [-2.1, 2.1, 15.84], [-2.1, 2.1, 18.82], [0.0, 8.41, 18.82], [0.0, 8.41, 21.79], [-2.1, 2.1, 21.79], [-2.1, 2.25, 24.82], [0.04, 8.32, 24.81], [0.14, 8.51, 27.66], [-2.05, 2.06, 27.63], [-0.23, 8.89, 52.89], [-3.85, 9.18, 52.88], [-2.34, 7.74, 53.52], [-5.9, 9.12, 53.59], [-1.14, 4.4, 51.36], [3.67, 8.54, 51.39], [1.28, 5.27, 51.42], [1.24, 7.8, 51.14], [-3.69, 9.42, 49.14], [0.21, 8.45, 49.22], [-6.08, 8.62, 49.25], [-1.9, 7.62, 49.25], [1.24, 7.8, 47.3], [1.22, 5.27, 47.16], [3.64, 8.58, 47.15], [-1.17, 4.44, 47.01], [0.17, 8.51, 45.08], [-3.69, 9.61, 45.08], [-2.26, 7.84, 45.08], [-5.87, 8.95, 45.08], [-1.17, 4.43, 43.15], [3.64, 8.57, 43.0], [1.22, 5.28, 43.0], [1.24, 7.8, 42.85], [-3.69, 9.52, 40.93], [0.22, 8.45, 40.93], [-6.06, 8.61, 40.93], [-1.92, 7.68, 40.93], [1.24, 7.8, 39.0], [1.22, 5.27, 38.85], [3.64, 8.58, 38.85], [-1.17, 4.44, 38.7], [0.17, 8.51, 36.77], [-3.69, 9.61, 36.77], [-2.26, 7.84, 36.77], [-5.87, 8.95, 36.77], [-1.18, 4.44, 34.83], [3.63, 8.59, 34.69], [1.21, 5.25, 34.7], [1.22, 7.8, 34.54], [-3.66, 9.25, 33.04], [0.2, 8.51, 32.64], [-6.04, 8.55, 32.65], [-1.88, 7.55, 32.53], [1.12, 8.03, 30.64], [1.31, 5.54, 30.7], [3.58, 8.59, 30.42], [-0.76, 4.17, 30.37], [-6.54, 6.79, 52.89], [-1.74, 2.88, 52.88], [-0.24, 1.44, 53.52], [-3.8, 2.81, 53.59], [-3.24, 10.71, 51.36], [-2.64, 6.44, 51.39], [-5.03, 3.17, 51.42], [-5.07, 5.69, 51.14], [-1.59, 3.12, 49.14], [-6.09, 6.35, 49.22], [-3.98, 2.32, 49.25], [0.2, 1.31, 49.25], [-5.07, 5.7, 47.3], [-5.09, 3.17, 47.16], [-2.67, 6.48, 47.15], [-3.28, 10.74, 47.01], [-6.14, 6.41, 45.08], [-1.59, 3.3, 45.08], [-0.16, 1.53, 45.08], [-3.77, 2.64, 45.08], [-3.27, 10.74, 43.15], [-2.66, 6.47, 43.0], [-5.09, 3.17, 43.0], [-5.07, 5.7, 42.85], [-1.59, 3.22, 40.93], [-6.08, 6.35, 40.93], [-3.96, 2.3, 40.93], [0.18, 1.38, 40.93], [-5.07, 5.7, 39.0], [-5.09, 3.17, 38.85], [-2.67, 6.48, 38.85], [-3.28, 10.74, 38.7], [-6.14, 6.41, 36.77], [-1.59, 3.3, 36.77], [-0.16, 1.53, 36.77], [-3.77, 2.64, 36.77], [-3.23, 10.8, 34.91], [-2.69, 6.49, 34.69], [-5.04, 3.2, 34.69], [-5.09, 5.71, 34.58], [-1.6, 3.14, 32.67], [-6.07, 6.28, 32.61], [-4.02, 2.37, 32.54], [0.19, 1.29, 32.55], [-5.0, 5.52, 30.75], [-5.55, 3.05, 30.59], [-2.51, 5.96, 30.67], [-3.69, 10.54, 30.8]], "relaxed_positions_A": [[-2.1, 6.47, 7.07], [-4.2, 4.08, 6.89], [-4.21, 4.3, 9.73], [-2.1, 6.2, 9.85], [-2.1, 6.31, 12.87], [-4.2, 4.2, 12.87], [-4.2, 4.2, 15.84], [-2.1, 6.31, 15.84], [-2.1, 6.31, 18.82], [-4.2, 4.2, 18.82], [-4.2, 4.2, 21.79], [-2.1, 6.31, 21.79], [-2.1, 6.48, 24.75], [-4.18, 4.18, 24.8], [-4.24, 4.54, 27.56], [-2.14, 6.4, 27.74], [-2.1, 10.68, 7.07], [-4.2, 8.29, 6.89], [-4.21, 8.5, 9.73], [-2.1, 10.41, 9.85], [-2.1, 10.51, 12.87], [-4.2, 8.41, 12.87], [-4.2, 8.41, 15.84], [-2.1, 10.51, 15.84], [-2.1, 10.51, 18.82], [-4.2, 8.41, 18.82], [-4.2, 8.41, 21.79], [-2.1, 10.51, 21.79], [-2.09, 10.57, 24.77], [-4.19, 8.39, 24.73], [-3.98, 9.13, 28.97], [-1.88, 10.49, 27.84], [-6.3, 6.47, 7.07], [-4.2, 12.49, 6.89], [-0.0, 0.09, 9.73], [-6.3, 6.2, 9.85], [-6.31, 6.31, 12.87], [0.0, 0.0, 12.87], [0.0, 0.0, 15.84], [-6.31, 6.31, 15.84], [-6.31, 6.31, 18.82], [0.0, 0.0, 18.82], [0.0, 0.0, 21.79], [-6.31, 6.31, 21.79], [-6.34, 6.52, 24.87], [-4.17, 12.54, 24.83], [0.18, 0.26, 27.64], [-6.3, 6.4, 27.64], [2.1, 6.47, 7.07], [0.0, 4.08, 6.89], [-0.0, 4.3, 9.73], [2.1, 6.2, 9.85], [2.1, 6.31, 12.87], [0.0, 4.2, 12.87], [0.0, 4.2, 15.84], [2.1, 6.31, 15.84], [2.1, 6.31, 18.82], [0.0, 4.2, 18.82], [0.0, 4.2, 21.79], [2.1, 6.31, 21.79], [2.15, 6.3, 24.86], [-0.01, 4.19, 24.75], [-0.3, 4.32, 27.97], [2.2, 6.15, 27.81], [-2.1, 2.27, 7.07], [0.0, 8.29, 6.89], [-0.0, 8.5, 9.73], [-2.1, 2.0, 9.85], [-2.1, 2.1, 12.87], [0.0, 8.41, 12.87], [0.0, 8.41, 15.84], [-2.1, 2.1, 15.84], [-2.1, 2.1, 18.82], [0.0, 8.41, 18.82], [0.0, 8.41, 21.79], [-2.1, 2.1, 21.79], [-2.09, 2.24, 24.84], [0.05, 8.35, 24.82], [0.17, 8.44, 27.67], [-2.04, 2.04, 27.73], [-0.28, 8.9, 52.9], [-3.89, 9.19, 52.88], [-2.38, 7.75, 53.53], [-5.95, 9.12, 53.59], [-1.18, 4.41, 51.36], [3.63, 8.55, 51.39], [1.23, 5.28, 51.42], [1.2, 7.8, 51.14], [-3.74, 9.43, 49.15], [0.17, 8.46, 49.23], [-6.13, 8.63, 49.25], [-1.95, 7.62, 49.26], [1.19, 7.81, 47.31], [1.17, 5.28, 47.16], [3.6, 8.59, 47.16], [-1.22, 4.44, 47.01], [0.13, 8.52, 45.08], [-3.73, 9.62, 45.08], [-2.31, 7.85, 45.08], [-5.91, 8.95, 45.08], [-1.22, 4.44, 43.15], [3.6, 8.58, 43.01], [1.17, 5.28, 43.0], [1.2, 7.81, 42.86], [-3.74, 9.53, 40.93], [0.18, 8.46, 40.93], [-6.1, 8.62, 40.93], [-1.96, 7.69, 40.93], [1.19, 7.81, 39.0], [1.17, 5.28, 38.86], [3.6, 8.59, 38.85], [-1.22, 4.44, 38.71], [0.13, 8.52, 36.78], [-3.73, 9.62, 36.78], [-2.31, 7.85, 36.78], [-5.91, 8.95, 36.78], [-1.22, 4.44, 34.84], [3.58, 8.6, 34.67], [1.17, 5.25, 34.69], [1.18, 7.8, 34.54], [-3.68, 9.34, 32.98], [0.14, 8.51, 32.65], [-6.05, 8.56, 32.65], [-1.95, 7.58, 32.54], [1.01, 8.02, 30.64], [1.32, 5.54, 30.69], [3.44, 8.71, 30.36], [-0.75, 4.15, 30.41], [-6.58, 6.8, 52.9], [-1.79, 2.89, 52.88], [-0.28, 1.45, 53.53], [-3.84, 2.82, 53.59], [-3.28, 10.71, 51.36], [-2.68, 6.45, 51.39], [-5.07, 3.17, 51.42], [-5.11, 5.7, 51.14], [-1.63, 3.13, 49.15], [-6.13, 6.36, 49.23], [-4.02, 2.32, 49.25], [0.16, 1.32, 49.26], [-5.11, 5.71, 47.31], [-5.13, 3.18, 47.16], [-2.71, 6.48, 47.16], [-3.32, 10.75, 47.01], [-6.18, 6.42, 45.08], [-1.63, 3.31, 45.08], [-0.21, 1.54, 45.08], [-3.81, 2.65, 45.08], [-3.32, 10.75, 43.15], [-2.71, 6.48, 43.01], [-5.13, 3.18, 43.0], [-5.11, 5.71, 42.86], [-1.63, 3.23, 40.93], [-6.13, 6.36, 40.93], [-4.0, 2.31, 40.93], [0.14, 1.38, 40.93], [-5.11, 5.71, 39.0], [-5.13, 3.18, 38.86], [-2.71, 6.48, 38.85], [-3.32, 10.75, 38.71], [-6.18, 6.42, 36.78], [-1.63, 3.31, 36.78], [-0.21, 1.54, 36.78], [-3.81, 2.65, 36.78], [-3.27, 10.82, 34.93], [-2.72, 6.49, 34.69], [-5.08, 3.21, 34.69], [-5.13, 5.72, 34.59], [-1.64, 3.11, 32.68], [-6.1, 6.29, 32.6], [-4.07, 2.37, 32.55], [0.17, 1.29, 32.54], [-5.0, 5.53, 30.78], [-5.59, 3.06, 30.6], [-2.51, 5.94, 30.67], [-3.8, 10.66, 30.78]], "largest_force_eV_per_A": 0.036}, "notes_on_the_results": {"warnings": ["The joined cell has rearranged, moving an atom of Ge in GeTe by 1.5 Å, and another search could end elsewhere."]}, "run_times": ["structure search with the learned potential PET-MAD and D3 (176 atoms): 331 s on 16 vCPUs (AMD EPYC).", "r²SCAN+rVV10 potentials and edges of a bulk crystal in our DFT code, 2 runs (2 to 16 atoms): 3 to 10 s each on 16 vCPUs (AMD EPYC).", "HSE06 band edges of a bulk crystal in our DFT code, 2 runs (2 to 16 atoms): 5 to 14 s each on 16 vCPUs (AMD EPYC).", "r²SCAN+rVV10 relaxation of a slab in our DFT code, 5 runs (80 to 176 atoms): 67 to 1,499 s each on 16 vCPUs (Intel Xeon).", "r²SCAN+rVV10 single point of a slab in our DFT code, 5 runs (80 to 176 atoms): 69 to 218 s each on 16 vCPUs (AMD EPYC, Intel Xeon)."]}